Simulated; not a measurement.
{"formula": "Cs2TcP2", "space_group": "Ibam", "property": "Bader charges", "method": {"name": "r²SCAN+rVV10, with Bader's analysis of the density", "program": "our DFT code", "known_error": "In our tests on over 100 crystals, our DFT code's and VASP's mean charges of an element differed by 0.01 e in the median, and by about 0.3 e at most, in perchlorates, where our DFT code's match a calculation with all the electrons."}, "notes": ["A Bader charge is not an oxidation state: in a salt it's usually smaller, and in an alloy it also counts how the atoms share the space.", "Our own script averages the atoms' charges, and gives any maximum of the density on a bond between two like atoms of a non-metal or metalloid to those atoms.", "Electrons between the atoms, as in an electride, count as an atom's unless the density has a maximum there."], "caution": "The crystal's structure or ground state is in some doubt; see the notes after the results.", "values": {"mean_charges_e": {"Cs": 0.73, "Tc": 0.36, "P": -0.91}, "mean_basin_volumes_Å3": {"Cs": 38.4, "Tc": 18.4, "P": 33.0}}, "structure": {"cell": {"a": 7.674, "b": 13.972, "c": 6.033}, "sites": [["Cs", "8j", 0.1519, 0.345, 0], ["Tc", "4a", 0, 0, 0.25], ["P", "8j", 0.1593, 0.0874, 0]], "relaxed_in": "r²SCAN+rVV10", "starting_structure": "a guess, made by putting other elements into another crystal's structure, and relaxing or resizing it with learned potentials"}, "ground_state": {"method": "r²SCAN+rVV10", "program": "our DFT code", "energy_above_hull_meV_per_atom": 0, "magnetic_order": "ferromagnetic", "kind_of_order_is_decided_in_this_method": false}, "notes_on_the_results": {"notes": ["The remaining notes are on the crystal's structure and ground state.", "The magnetic order is undecided, since the lowest states are too close to rank with confidence. DFT often gives a metal weak moments that the real one lacks, so this one's may not be real."]}, "run_times": {"this_property": ["Our DFT code, r²SCAN+rVV10 single point with Bader charges (10 atoms, 256 k-points, spin-polarised): 57 s on 16 vCPUs (Intel Xeon)."]}}